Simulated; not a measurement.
{"property": "local vibrational modes of a defect", "host": "zinc-blende GaSb", "formula": "GaSb", "defect": "Si on a site of Sb paired with a vacancy of Sb", "symbol": "Si_Sb–v_Sb", "charge": "0", "space_group_of_the_host": "F-43m", "series": ["Local modes of Si on a site of Sb paired with another defect, in zinc-blende GaSb", "Local modes of Si_Sb–v_Sb in zinc-blende GaSb, by charge", "Local modes of Si_Sb–v_Sb(0) across hosts"], "method": "Every value is calculated by DFT, and not measured, in the plane-wave PAW program VASP 6.6.1, and is in the meta-GGA r²SCAN unless it's under another method's name. The cell has 64 sites, on the lattice of r²SCAN in our DFT code, with a shifted 2×2×2 k-mesh, a cutoff of 500 eV and the PAW files Ga_d_GW, Sb_GW and Si. Each run began with a rough one in PBEsol. The form and spin that it starts from were the lowest at this charge in HSE06, in a search of many sites, shapes and spins in our DFT code, on an earlier build, in which this charge is stable for some Fermi levels. That leaves out states whose carrier spreads into the host's bands. Such a search misses a lower form in about 4% of cases. r²SCAN relaxed that start, and moved the light atom (Si#1) by ±0.02 Å along three axes. The other force constants began as the perfect supercell's in r²SCAN, with guessed springs for new bonds. Those that a local mode needs were then calculated, by further moves along it, until at least 95% of it lay along calculated moves. That analysis is by our own code. To compare methods, r²SCAN, the screened hybrid HSE06 and the GGAs PBEsol and RPBE were each set to relax the defect in a cell of 64 sites with one k-point, and to move it there along the highest of those modes, up to three (only the highest of a degenerate set), allowing for a small change in their shape. All keep that one lattice. Each method's own would change its values. There is no dispersion term, spin–orbit coupling, temperature or zero-point expansion of the lattice.", "lab_check": "For modes of heavier atoms, r²SCAN passed a check against 45 measured lines in semiconductors, with none in an oxide. It found no mode for one. Its harmonic values of the rest were 2.0% off on average and 9% at worst, and its changes between defects in one host were 8% off, with the right sign in 269 of the 270 that were over 3%. HSE06 was about 2% off, and PBEsol and RPBE 3 to 4% too low. Over both H and heavier atoms, 45 isotope shifts were 4.6% off. Most of the measured lines were read in abstracts, reviews and tables, and no mode in a gap of the host's bands was among them.", "known_error": "No larger cell was tried in this host. In silicon, a cell of this size with this k-mesh mostly gave wavenumbers up to 3% lower than one of 216 sites, and another structure for H beside Pt or Ag. Harder PAW files at 950 eV changed 115 defects' modes by 0.5% on average and 7% at most. Moving every atom changed three defects' by at most 0.2%. A mode near a band's edge can count as local in one cell and not in another, and one can be missed if it's weakly localised, above all in a gap, or if it lies mostly on a displaced neighbour. Under 1,000 cm⁻¹ HSE06's values, which come from its forces, are now and then rough. ", "definitions": "A local mode here lies outside the perfect crystal's phonon bands (over 1% above their top, or in a gap and 2.5% clear of them), and has at least 30% of its kinetic energy on the light atoms and their neighbours. The defect's other atoms may have modes of their own, which are given apart, and only where they were calculated and lie over 2% above the bands. The point group is that of the atoms within about 3 Å of the defect, to 0.05 Å. Modes that it makes degenerate are given as one, at their mean, since the cell's shape and its k-points can split them, and can lower the point group too. Wavenumbers are harmonic unless they're called anharmonic, and are for each element's commonest isotope. Whether a mode shows in infrared absorption or Raman scattering isn't calculated. A light atom's force constants and own wavenumbers are with every other atom held, along its three principal axes, and aren't lines of a spectrum. Its quartiles are those of the wavenumbers among which its kinetic energy along that axis is shared once all atoms move. Inside the host's bands these are rough, since they rest mostly on the perfect crystal's force constants, and are no sharp lines. A small v is a vacancy.", "structure_in_r²SCAN": {"shape": "One Si lies on a 4-fold site of Sb, with 4 Ga at 2.39 to 2.46 Å. A 4-fold site of Sb is empty, 4.41 Å from the Si.", "point_group": "C1", "atoms_Å": {"Si#1": "0.000 0.000 0.000", "Ga#2": "-1.179 -1.716 -1.179", "Ga#3": "-1.510 1.370 1.317", "Ga#4": "1.405 1.325 -1.478", "Ga#5": "1.365 -1.483 1.402", "Ga#6": "-4.590 1.047 -2.025", "Ga#7": "-4.591 -1.098 -4.193"}, "largest_force_left_eV/Å": 0.004}, "electrons_in_r²SCAN": {"net_spin_μB": 0, "least_gap_within_one_spin_at_the_k_point_eV": 0.45, "energies_of_other_net_spins_above_it_unrelaxed_with_64_sites_and_one_k_point_eV": {"2 μB": 0.94}}, "top_of_the_host's_phonon_bands_in_r²SCAN": "232 cm⁻¹, from the force constants of a perfect cell of 216 sites. Those lack the long-range field of the longest longitudinal optical waves, which may lie higher, or in a gap. Without that field a gap among the optical bands can also close, and a mode in it then isn't listed.", "local_modes": [{"r²SCAN_wavenumber_cm⁻¹": 373, "degeneracy": 1, "lies": "61% above the host's phonon bands", "shares_of_its_kinetic_energy": {"Si#1": 0.8, "Ga#2": 0.13, "Ga#3": 0.04, "Ga#4": 0.02}, "moves_for_a_longest_of_1": {"Si#1": "0.12 0.97 0.21", "Ga#2": "-0.11 -0.20 -0.11", "Ga#3": "0.08 -0.09 -0.07", "Ga#4": "-0.06 -0.07 0.06", "Ga#5": "0.04 -0.07 0.04"}, "changes_of_bonds_with_those_moves": {"Si#1–Ga#2": 1.11, "Si#1–Ga#3": -0.72, "Si#1–Ga#4": -0.58, "Si#1–Ga#5": 0.49}, "direction_of_Si#1's_move": "14° from a ⟨100⟩ direction", "isotopes_in_r²SCAN": [{"change": "³⁰Si in place of ²⁸Si at Si#1", "wavenumber_cm⁻¹": 363, "shift_cm⁻¹": -10.0}], "by_method_with_64_sites_and_one_k_point_cm⁻¹": {"r²SCAN": 378, "HSE06": 382, "PBEsol": 366, "RPBE": 375}, "methods'_range_as_%_of_their_mean": 4.2}, {"r²SCAN_wavenumber_cm⁻¹": 360, "degeneracy": 1, "lies": "55% above the host's phonon bands", "shares_of_its_kinetic_energy": {"Si#1": 0.8, "Ga#4": 0.1, "Ga#3": 0.09}, "moves_for_a_longest_of_1": {"Si#1": "-0.76 -0.04 0.65", "Ga#3": "0.14 -0.10 -0.12", "Ga#4": "0.14 0.10 -0.14"}, "changes_of_bonds_with_those_moves": {"Si#1–Ga#2": -0.11, "Si#1–Ga#3": -1.01, "Si#1–Ga#4": 1.08}, "direction_of_Si#1's_move": "5° from a ⟨110⟩ direction", "isotopes_in_r²SCAN": [{"change": "³⁰Si in place of ²⁸Si at Si#1", "wavenumber_cm⁻¹": 351, "shift_cm⁻¹": -9.7}], "by_method_with_64_sites_and_one_k_point_cm⁻¹": {"r²SCAN": 365, "HSE06": 369, "PBEsol": 355, "RPBE": 367}, "methods'_range_as_%_of_their_mean": 3.7}, {"r²SCAN_wavenumber_cm⁻¹": 319, "degeneracy": 1, "lies": "37% above the host's phonon bands", "shares_of_its_kinetic_energy": {"Si#1": 0.75, "Ga#5": 0.14, "Ga#2": 0.08}, "moves_for_a_longest_of_1": {"Si#1": "-0.63 0.26 -0.73", "Ga#2": "0.10 0.14 0.11", "Ga#3": "0.05 -0.04 -0.01", "Ga#4": "-0.03 -0.05 0.07", "Ga#5": "0.16 -0.15 0.16"}, "changes_of_bonds_with_those_moves": {"Si#1–Ga#2": -0.69, "Si#1–Ga#3": -0.21, "Si#1–Ga#4": -0.3, "Si#1–Ga#5": 1.2}, "direction_of_Si#1's_move": "16° from a ⟨110⟩ direction", "isotopes_in_r²SCAN": [{"change": "³⁰Si in place of ²⁸Si at Si#1", "wavenumber_cm⁻¹": 311, "shift_cm⁻¹": -8.1}], "by_method_with_64_sites_and_one_k_point_cm⁻¹": {"r²SCAN": 318, "HSE06": 322, "PBEsol": 307, "RPBE": 318}, "methods'_range_as_%_of_their_mean": 4.7}], "light_atoms_in_r²SCAN": [{"atom": "Si#1", "neighbours_Å": {"Ga#2": 2.393, "Ga#3": 2.428, "Ga#4": 2.432, "Ga#5": 2.455}, "principal_axes": [{"axis": "-0.06 -0.98 -0.20", "force_constant_eV/Å²": 11.7, "own_wavenumber_cm⁻¹": 338, "quartiles_cm⁻¹": [370, 370, 370]}, {"axis": "0.76 0.08 -0.64", "force_constant_eV/Å²": 11.0, "own_wavenumber_cm⁻¹": 327, "quartiles_cm⁻¹": [360, 360, 360]}, {"axis": "0.65 -0.20 0.74", "force_constant_eV/Å²": 8.29, "own_wavenumber_cm⁻¹": 284, "quartiles_cm⁻¹": [320, 320, 320]}]}], "bonds_by_method_with_64_sites_and_one_k_point_Å": {"mean from Si#1 to Ga#2, Ga#3, Ga#4 and Ga#5": {"r²SCAN": 2.425, "HSE06": 2.43, "PBEsol": 2.426, "RPBE": 2.423}}, "host_crystal": {"primitive_cell_Å": ["3.0663 -3.0663 0.0000", "-3.0662 0.0000 -3.0659", "3.0663 3.0663 0.0000"], "supercell_matrices": {"64 sites": [[2, 4, 2], [2, 0, 2], [2, 0, -2]]}}, "run_times": ["r²SCAN relaxation, force constants and local modes, in VASP, in the small cell, on a 2×2×2 k-mesh (63 atoms): 3,565 s on 32 vCPUs (AMD EPYC).", "r²SCAN relaxation and displacements, in VASP, in the small cell (63 atoms): 1,776 s on 16 vCPUs (AMD EPYC).", "HSE06 relaxation and displacements, in VASP, in the small cell (63 atoms): 3,541 s on 32 vCPUs (AMD EPYC).", "PBEsol relaxation and displacements, in VASP, in the small cell (63 atoms): 640 s on 16 vCPUs (AMD EPYC).", "RPBE relaxation and displacements, in VASP, in the small cell (63 atoms): 831 s on 16 vCPUs (AMD EPYC).", "r²SCAN single point at another spin, in VASP, in the small cell (63 atoms): 111 s on 32 vCPUs (AMD EPYC)."]}